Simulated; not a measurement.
{"material": "Pm-3m NbO(110) on P4₁2₁2 SiO₂(100)", "family": "metals on semiconductors and insulators", "design": {"substrate": "SiO2 P4_12_12", "film": "NbO", "fit": 1}, "method": "One abrupt interface between two stoichiometric slabs in vacuum, at 0 K, with the film strained to the substrate. Indices are on the axes of each space group's standard setting. Each crystal was relaxed beforehand in r²SCAN+rVV10 in VASP. The learned potential PET-MAD ranked its faces and endings, and with D3 chose the arrangement, and but for magnetic metals and some other magnets set the film's thinning and inner displacements and each slab's far face, which DFT holds as they are. r²SCAN+rVV10 in our DFT code (PAW, 480 eV, dipole correction) relaxed up to 6 Å on each side of the interface, and the same atoms of each slab alone, for up to three pairs of endings. The values are those of the pair whose joined cell has the lowest energy in that DFT, once their unlike far faces are allowed for. The joined cells have the same atoms, and what one far face costs more than another is taken from single points of the same method, on slabs as wide as one repeat of the ending, which have those far faces, as the potential relaxed them, under the same top. Band edges are those of the unstrained bulk crystals in HSE06, plus any spin–orbit shift, lined up by the atoms' potentials in each slab's middle, and followed to the interface along any field there.", "check_against_measurements": {"summary": "The barriers were compared with published measurements on 249 pairs, whatever face was measured and with a pair's two barriers related by its measured gap, and were 0.45 eV off for electrons and 0.53 for holes (root mean square), with the largest misses on wide gaps. Their differences between two substrates under one metal beat predicting none, though for electrons only narrowly without the gaps of over 5 eV, but those between two metals on one substrate didn't: they were 0.44 eV off against 0.38, though 70% of those measured at 0.2 eV or more had the right sign. The works were compared with those of 62 pairs, mostly from liquid drops on ceramics or glass and then raised by 28% (the median by which the solid metals' calculated surface energies exceed their liquids' measured surface tensions), and were 0.76 J/m² too high on average, most of all on nitrides, SiC and diamond, and their differences were worse than predicting none (1.04 against 0.54 J/m²). The dipole is unchecked. Where two metals' barriers were calculated to differ by 0.65 eV or more, the measured difference was typically a third of that, so a ranking of metals is the calculation's, and may not hold in real contacts. The 25 electron barriers that were calculated at 0.6 eV or less, with 1.5 eV or more for holes, were 0.5 eV too low on average. About a fifth of the library was added after this comparison: most of its magnets, ordered alloys and semimetals, every crystal of over 24 atoms, and those with Pr, Nd or a noble gas. Eleven electron barriers with those metals, seven of them Cr's, were then 0.77 eV off, or 0.43 without Cr on BN, which was 2.2 eV too low. Three more were stopped unfinished.", "properties": {"electron barrier": {"bar": "missed, with an error in a change of substrate of 0.63 eV, against a bar of 0.40 and 1.31 for predicting no change", "least_change_taken_as_resolved": "0.65 eV"}, "hole barrier": {"bar": "missed, with an error in a change of substrate of 0.80 eV, against a bar of 0.40 and 1.71 for predicting no change", "least_change_taken_as_resolved": "0.8 eV"}}, "failed": {"a barrier's change between two metals on one substrate": "an error of 0.44 eV, against a bar of 0.40 and 0.38 for predicting no change", "work of separation": "an error in a change of 1.04 J/m², against a bar of 0.45 and 0.54 for predicting no change"}}, "known_limit": "Against measurements of liquid metals on crystals with a gap, this method's works of separation did worse than predicting no change. They are those of ideal, clean faces, and can be many times the measured ones, above all on diamond, SiC and nitrides.", "warnings": ["Nothing tests how far the two crystals would react in time, or whether this interface could be grown. Other faces, endings or oxygen contents can give very different values."], "caution": "Some of these results are doubtful; see the notes after them.", "substrate": {"formula": "SiO2", "space_group": "P4_12_12", "lattice_lengths_A": [4.954, 4.954, 6.855], "face": "(100)", "cells_in_the_ending": 1, "outer_planes_before_relaxing": "O, SiO at 1.6 Å, SiO at 2.0 Å, O at 2.5 Å", "on_the_relaxed_bare_face": "each element's outermost atom lies at a depth of 0.0 Å for O and 1.5 Å for Si", "hse06_gap_eV": 7.56, "r2scan_rvv10_gap_without_spin_orbit_coupling_eV": 6.27, "spin_orbit_coupling_included": false, "bare_ionisation_energy_eV": null, "bare_electron_affinity_eV": null}, "film": {"formula": "NbO", "space_group": "Pm-3m", "lattice_lengths_A": [4.208, 4.208, 4.208], "face": "(110)", "cells_in_the_ending": 1, "outer_planes_before_relaxing": "NbO, NbO at 1.5 Å, Nb₂O₂ at 3.0 Å (the cut goes through a plane of Nb₂O₂, and leaves it partly filled, with NbO)", "on_the_relaxed_bare_face": "each element's outermost atom lies at a depth of 0.0 Å for O and 0.4 Å for Nb", "note": "The lattice lengths are the unstrained crystal's, and the bare levels the strained film's.", "bare_work_function_eV": 2.59}, "fit": "4 cells of NbO(110) on 3 of SiO₂(100), with [001] along [011], in 101.9 Å² and 240 atoms; the film is strained by +1.9% and −0.2% in the plane and −0.7% along its normal", "values": {"electron_barrier_eV": 2.68, "hole_barrier_eV": 4.87, "work_of_separation_J_per_m2": null, "shortest_distance_across_A": 1.62, "interface_dipole_eV": null}, "standard_errors": {}, "definitions": {"electron_barrier_eV": "The substrate's conduction edge less the Fermi level.", "hole_barrier_eV": "The Fermi level less the substrate's valence edge.", "work_of_separation_J_per_m2": "The energy to part the interface into two relaxed slabs, with the film still strained.", "shortest_distance_across_A": "The shortest distance between an atom of the substrate and one of the film.", "interface_dipole_eV": "How far joining raises the film's levels against the substrate's, from where a common vacuum level puts them."}, "search": ["SiO₂ ends, before relaxing and in one cell of its face, in O, SiO at 1.6 Å, SiO at 2.0 Å, O at 2.5 Å", "NbO ends, before relaxing and in one cell of its face, in NbO, NbO at 1.5 Å, Nb₂O₂ at 3.0 Å (the cut goes through a plane of Nb₂O₂, and leaves it partly filled, with NbO)"], "other_endings": null, "bonding": "shortest distance across 1.62 Å (O–Si, the film's atom first); contacts within 1.17 times their covalent radii and 0.7 Å of both atoms' shortest: O–Si 1.0 per nm² at 1.62 Å, Nb–O 7.9 per nm² at 1.97–2.63 Å, Nb–Si 2.0 per nm² at 2.53–2.68 Å", "structure": {"cell_A": [[4.954, 6.855, 0.0], [-9.907, 6.855, 0.0], [0.0, 0.0, 46.08]], "symbols": "O Si O O Si O O Si O O Si O O Si O O Si O O Si O O Si O O Si O O Si O O Si O O Si O O Si O O Si O O Si O O Si O O Si O O Si O O Si O O Si O O Si O O Si O O Si O O Si O O Si O O Si O O Si O O Si O O Si O O Si O O Si O O Si O O Si O O Si O O Si O O Si O O Si O O Si O O Si O O Si O O Si O O Si O O Si O O Si O O Si O O Si O O Si O O Si O Nb O Nb O Nb Nb O O Nb O Nb Nb O O Nb O Nb Nb O O Nb O Nb O Nb O Nb O Nb Nb O O Nb O Nb Nb O O Nb O Nb Nb O O Nb O Nb O Nb O Nb O Nb Nb O O Nb O Nb Nb O O Nb O Nb Nb O O Nb O Nb O Nb O Nb O Nb Nb O O Nb O Nb Nb O O Nb O Nb Nb O O Nb O Nb O", "substrate_atoms": 144, "positions_from_the_learned_potential_A": [[-1.28, 7.18, 6.68], [-1.0, 7.03, 8.15], [-9.33, 6.58, 8.62], [-6.78, 5.72, 8.94], [-3.35, 12.46, 9.23], [-1.3, 8.25, 9.22], [-3.79, 11.39, 10.28], [-1.57, 8.56, 10.76], [-3.14, 8.93, 11.0], [-0.68, 9.82, 11.24], [-4.08, 10.19, 11.35], [-1.21, 7.27, 11.68], [-3.78, 10.73, 12.83], [-0.96, 6.86, 13.22], [-4.38, 13.26, 13.43], [-6.86, 5.59, 13.56], [-3.44, 12.0, 13.77], [-1.3, 8.12, 14.17], [-3.65, 11.55, 15.3], [-1.51, 8.57, 15.7], [-3.05, 9.02, 15.91], [-0.57, 9.83, 16.04], [-3.99, 10.28, 16.25], [-1.17, 7.31, 16.64], [-3.78, 10.73, 17.78], [-0.96, 6.86, 18.18], [-4.38, 13.26, 18.39], [-6.86, 5.59, 18.52], [-3.44, 12.0, 18.73], [-1.3, 8.12, 19.12], [-3.65, 11.55, 20.26], [-1.51, 8.57, 20.65], [-3.05, 9.02, 20.86], [-0.57, 9.83, 20.99], [-3.99, 10.28, 21.2], [-1.14, 7.28, 21.56], [-3.69, 10.64, 22.75], [-1.04, 6.78, 23.08], [-4.26, 13.17, 22.92], [-6.75, 5.55, 23.44], [-3.35, 12.01, 23.53], [-1.77, 7.88, 24.0], [-3.74, 11.82, 25.09], [-1.71, 8.58, 25.46], [-3.29, 9.31, 25.81], [-0.61, 9.78, 25.18], [-4.22, 10.64, 26.06], [-4.18, 11.31, 27.53], [-6.23, 7.18, 6.68], [-5.95, 7.03, 8.15], [0.57, 6.58, 8.62], [3.13, 5.72, 8.94], [1.6, 5.61, 9.23], [-6.26, 8.25, 9.22], [1.16, 4.53, 10.28], [-6.53, 8.56, 10.76], [-8.09, 8.93, 11.0], [-5.63, 9.82, 11.24], [0.88, 3.33, 11.35], [-6.16, 7.27, 11.68], [1.17, 3.88, 12.83], [-5.92, 6.86, 13.22], [0.57, 6.41, 13.43], [3.05, 5.59, 13.56], [1.51, 5.14, 13.77], [-6.26, 8.12, 14.17], [1.3, 4.69, 15.3], [-6.47, 8.57, 15.7], [-8.0, 9.02, 15.91], [-5.52, 9.83, 16.04], [0.96, 3.43, 16.25], [-6.13, 7.31, 16.64], [1.17, 3.88, 17.78], [-5.92, 6.86, 18.18], [0.57, 6.41, 18.39], [3.05, 5.59, 18.52], [1.51, 5.14, 18.73], [-6.26, 8.12, 19.12], [1.3, 4.69, 20.26], [-6.47, 8.57, 20.65], [-8.0, 9.02, 20.86], [-5.52, 9.83, 20.99], [0.96, 3.43, 21.2], [-6.12, 7.46, 21.8], [1.15, 3.97, 22.74], [-5.79, 6.83, 23.24], [0.53, 6.49, 23.43], [3.09, 5.6, 23.42], [1.54, 5.26, 23.64], [-5.93, 7.81, 24.54], [1.44, 4.82, 25.26], [-6.59, 8.76, 25.65], [-8.1, 9.05, 25.07], [-5.79, 10.21, 25.77], [0.81, 3.35, 25.62], [0.93, 3.16, 27.27], [3.68, 7.18, 6.68], [3.96, 7.03, 8.15], [-4.38, 6.58, 8.62], [-1.83, 5.72, 8.94], [-3.35, 5.61, 9.23], [-1.3, 1.4, 9.22], [-3.79, 4.53, 10.28], [-1.57, 1.7, 10.76], [1.82, 8.93, 11.0], [-0.68, 2.97, 11.24], [-4.08, 3.33, 11.35], [3.74, 7.27, 11.68], [-3.78, 3.88, 12.83], [3.99, 6.86, 13.22], [-4.38, 6.41, 13.43], [-1.91, 5.59, 13.56], [-3.44, 5.14, 13.77], [-1.3, 1.26, 14.17], [-3.65, 4.69, 15.3], [-1.51, 1.71, 15.7], [-3.05, 2.16, 15.91], [-0.57, 2.98, 16.04], [-3.99, 3.43, 16.25], [3.78, 7.31, 16.64], [-3.78, 3.88, 17.78], [3.99, 6.86, 18.18], [-4.38, 6.41, 18.39], [-1.91, 5.59, 18.52], [-3.44, 5.14, 18.73], [-1.3, 1.26, 19.12], [-3.65, 4.69, 20.26], [-1.51, 1.71, 20.65], [-3.05, 2.16, 20.86], [-0.57, 2.98, 20.99], [-3.99, 3.43, 21.2], [3.72, 7.24, 21.5], [-3.8, 3.79, 22.75], [4.11, 6.78, 22.97], [-4.25, 6.35, 23.26], [-1.82, 5.39, 23.32], [-3.37, 5.07, 23.63], [-0.95, 1.14, 23.98], [-3.61, 4.6, 25.18], [-1.42, 1.84, 25.36], [1.91, 8.82, 25.16], [-0.72, 3.35, 25.16], [-4.04, 3.1, 25.66], [-3.97, 3.17, 27.3], [-5.0, 9.86, 38.98], [-3.56, 11.43, 39.4], [-2.71, 10.85, 37.66], [-6.29, 10.76, 37.84], [2.39, 4.75, 36.41], [-5.05, 9.9, 36.35], [-3.8, 11.61, 36.18], [3.69, 6.43, 36.54], [-5.13, 12.54, 34.85], [-3.82, 9.06, 34.87], [-5.1, 9.93, 33.39], [2.3, 4.82, 33.35], [3.58, 6.51, 33.38], [-3.86, 11.65, 33.38], [-2.64, 10.83, 31.93], [-6.36, 10.77, 31.91], [2.4, 4.72, 30.32], [-5.06, 9.87, 30.45], [-3.84, 11.62, 30.41], [3.61, 6.45, 30.5], [-5.12, 12.35, 28.87], [-3.89, 9.02, 29.09], [2.35, 4.88, 27.65], [3.63, 6.42, 27.41], [-0.04, 6.44, 38.98], [1.4, 8.0, 39.4], [2.24, 7.42, 37.66], [-1.34, 7.33, 37.84], [-2.56, 8.18, 36.41], [-0.1, 6.48, 36.35], [1.16, 8.18, 36.18], [-1.26, 9.85, 36.54], [-0.17, 9.11, 34.85], [1.13, 5.63, 34.87], [-0.14, 6.51, 33.39], [-2.65, 8.24, 33.35], [-1.38, 9.93, 33.38], [1.09, 8.23, 33.38], [2.34, 7.39, 31.88], [-1.32, 7.35, 31.92], [-2.54, 8.21, 30.45], [-0.11, 6.52, 30.32], [1.16, 8.2, 30.27], [-1.31, 9.9, 30.55], [-0.19, 9.27, 28.95], [1.13, 5.69, 28.91], [-2.53, 8.2, 27.79], [-1.55, 10.11, 27.76], [-7.48, 6.44, 38.98], [-6.03, 8.0, 39.4], [-5.19, 7.42, 37.66], [-8.77, 7.33, 37.84], [-0.09, 1.32, 36.41], [-7.53, 6.48, 36.35], [-6.27, 8.18, 36.18], [1.21, 3.0, 36.54], [-7.6, 9.11, 34.85], [-6.3, 5.63, 34.87], [-7.57, 6.51, 33.39], [-0.17, 1.39, 33.35], [1.1, 3.08, 33.38], [-6.34, 8.23, 33.38], [-5.17, 7.38, 31.93], [-8.81, 7.36, 31.93], [-0.13, 1.34, 30.45], [-7.54, 6.48, 30.48], [-6.35, 8.22, 30.31], [1.13, 3.04, 30.44], [-7.6, 9.07, 28.76], [-6.36, 5.74, 29.01], [-0.31, 1.27, 27.7], [-6.72, 8.23, 27.18], [-2.52, 3.01, 38.98], [-1.08, 4.57, 39.4], [-0.24, 3.99, 37.66], [-3.82, 3.91, 37.84], [-5.04, 4.75, 36.41], [-2.57, 3.05, 36.35], [-1.32, 4.75, 36.18], [-3.74, 6.43, 36.54], [-2.65, 5.68, 34.85], [-1.35, 2.2, 34.87], [-2.62, 3.08, 33.39], [-5.13, 4.82, 33.35], [-3.86, 6.51, 33.38], [-1.39, 4.8, 33.38], [-0.17, 3.92, 31.87], [-3.84, 3.94, 31.91], [-5.08, 4.79, 30.41], [-2.53, 3.02, 30.48], [-1.27, 4.73, 30.22], [-3.84, 6.51, 30.6], [-2.76, 5.75, 29.14], [-1.42, 2.17, 28.96], [-5.15, 4.93, 27.74], [-3.7, 6.41, 27.48]], "relaxed_positions_A": [[-1.28, 7.18, 6.68], [-1.0, 7.03, 8.15], [-9.33, 6.58, 8.62], [-6.78, 5.72, 8.94], [-3.35, 12.46, 9.23], [-1.3, 8.25, 9.22], [-3.79, 11.39, 10.28], [-1.57, 8.56, 10.76], [-3.14, 8.93, 11.0], [-0.68, 9.82, 11.24], [-4.08, 10.19, 11.35], [-1.21, 7.27, 11.68], [-3.78, 10.73, 12.83], [-0.96, 6.86, 13.22], [-4.38, 13.26, 13.43], [-6.86, 5.59, 13.56], [-3.44, 12.0, 13.77], [-1.3, 8.12, 14.17], [-3.65, 11.55, 15.3], [-1.51, 8.57, 15.7], [-3.05, 9.02, 15.91], [-0.57, 9.83, 16.04], [-3.99, 10.28, 16.25], [-1.17, 7.31, 16.64], [-3.78, 10.73, 17.78], [-0.96, 6.86, 18.18], [-4.38, 13.26, 18.39], [-6.86, 5.59, 18.52], [-3.44, 12.0, 18.73], [-1.3, 8.12, 19.12], [-3.65, 11.55, 20.26], [-1.51, 8.57, 20.65], [-3.05, 9.02, 20.86], [-0.57, 9.83, 20.99], [-3.99, 10.28, 21.2], [-1.13, 7.27, 21.54], [-3.68, 10.65, 22.74], [-1.02, 6.79, 23.07], [-4.26, 13.17, 22.89], [-6.76, 5.56, 23.46], [-3.36, 12.01, 23.54], [-1.74, 7.91, 23.97], [-3.8, 11.84, 25.08], [-1.71, 8.64, 25.43], [-3.26, 9.34, 25.77], [-0.63, 9.84, 25.12], [-4.21, 10.65, 26.09], [-4.11, 11.28, 27.56], [-6.23, 7.18, 6.68], [-5.95, 7.03, 8.15], [0.57, 6.58, 8.62], [3.13, 5.72, 8.94], [1.6, 5.61, 9.23], [-6.26, 8.25, 9.22], [1.16, 4.53, 10.28], [-6.53, 8.56, 10.76], [-8.09, 8.93, 11.0], [-5.63, 9.82, 11.24], [0.88, 3.33, 11.35], [-6.16, 7.27, 11.68], [1.17, 3.88, 12.83], [-5.92, 6.86, 13.22], [0.57, 6.41, 13.43], [3.05, 5.59, 13.56], [1.51, 5.14, 13.77], [-6.26, 8.12, 14.17], [1.3, 4.69, 15.3], [-6.47, 8.57, 15.7], [-8.0, 9.02, 15.91], [-5.52, 9.83, 16.04], [0.96, 3.43, 16.25], [-6.13, 7.31, 16.64], [1.17, 3.88, 17.78], [-5.92, 6.86, 18.18], [0.57, 6.41, 18.39], [3.05, 5.59, 18.52], [1.51, 5.14, 18.73], [-6.26, 8.12, 19.12], [1.3, 4.69, 20.26], [-6.47, 8.57, 20.65], [-8.0, 9.02, 20.86], [-5.52, 9.83, 20.99], [0.96, 3.43, 21.2], [-6.13, 7.44, 21.77], [1.16, 3.96, 22.73], [-5.8, 6.84, 23.23], [0.55, 6.49, 23.41], [3.1, 5.59, 23.42], [1.55, 5.24, 23.65], [-5.93, 7.85, 24.5], [1.44, 4.8, 25.25], [-6.59, 8.76, 25.65], [-8.1, 9.06, 25.07], [-5.78, 10.19, 25.81], [0.8, 3.33, 25.65], [0.99, 3.15, 27.29], [3.68, 7.18, 6.68], [3.96, 7.03, 8.15], [-4.38, 6.58, 8.62], [-1.83, 5.72, 8.94], [-3.35, 5.61, 9.23], [-1.3, 1.4, 9.22], [-3.79, 4.53, 10.28], [-1.57, 1.7, 10.76], [1.82, 8.93, 11.0], [-0.68, 2.97, 11.24], [-4.08, 3.33, 11.35], [3.74, 7.27, 11.68], [-3.78, 3.88, 12.83], [3.99, 6.86, 13.22], [-4.38, 6.41, 13.43], [-1.91, 5.59, 13.56], [-3.44, 5.14, 13.77], [-1.3, 1.26, 14.17], [-3.65, 4.69, 15.3], [-1.51, 1.71, 15.7], [-3.05, 2.16, 15.91], [-0.57, 2.98, 16.04], [-3.99, 3.43, 16.25], [3.78, 7.31, 16.64], [-3.78, 3.88, 17.78], [3.99, 6.86, 18.18], [-4.38, 6.41, 18.39], [-1.91, 5.59, 18.52], [-3.44, 5.14, 18.73], [-1.3, 1.26, 19.12], [-3.65, 4.69, 20.26], [-1.51, 1.71, 20.65], [-3.05, 2.16, 20.86], [-0.57, 2.98, 20.99], [-3.99, 3.43, 21.2], [3.71, 7.25, 21.52], [-3.8, 3.81, 22.74], [4.11, 6.78, 22.99], [-4.26, 6.36, 23.24], [-1.82, 5.4, 23.29], [-3.36, 5.08, 23.62], [-0.92, 1.11, 24.04], [-3.59, 4.62, 25.17], [-1.44, 1.83, 25.4], [1.9, 8.83, 25.08], [-0.73, 3.35, 25.18], [-4.05, 3.11, 25.62], [-3.97, 3.14, 27.25], [-4.96, 9.79, 39.02], [-3.52, 11.35, 39.44], [-2.67, 10.78, 37.69], [-6.26, 10.69, 37.88], [2.43, 4.68, 36.45], [-5.01, 9.83, 36.39], [-3.76, 11.53, 36.21], [3.73, 6.35, 36.58], [-5.09, 12.46, 34.89], [-3.78, 8.98, 34.91], [-5.06, 9.86, 33.43], [2.34, 4.74, 33.39], [3.61, 6.43, 33.42], [-3.82, 11.58, 33.42], [-2.61, 10.75, 31.96], [-6.3, 10.7, 31.96], [2.44, 4.65, 30.4], [-4.99, 9.79, 30.5], [-3.76, 11.54, 30.42], [3.66, 6.39, 30.52], [-5.06, 12.32, 28.94], [-3.8, 8.93, 29.12], [2.39, 4.83, 27.7], [3.68, 6.32, 27.46], [-0.0, 6.36, 39.02], [1.44, 7.93, 39.44], [2.28, 7.35, 37.69], [-1.3, 7.26, 37.88], [-2.52, 8.11, 36.45], [-0.06, 6.4, 36.39], [1.2, 8.1, 36.21], [-1.23, 9.78, 36.58], [-0.13, 9.04, 34.89], [1.17, 5.56, 34.91], [-0.1, 6.43, 33.43], [-2.61, 8.17, 33.39], [-1.34, 9.86, 33.42], [1.13, 8.15, 33.42], [2.36, 7.29, 31.91], [-1.31, 7.28, 31.98], [-2.52, 8.14, 30.51], [-0.06, 6.45, 30.41], [1.19, 8.14, 30.35], [-1.29, 9.84, 30.56], [-0.19, 9.13, 28.96], [1.19, 5.61, 29.01], [-2.47, 8.15, 27.79], [-1.5, 10.01, 27.79], [-7.44, 6.36, 39.02], [-5.99, 7.93, 39.44], [-5.15, 7.35, 37.69], [-8.73, 7.26, 37.88], [-0.05, 1.25, 36.45], [-7.49, 6.4, 36.39], [-6.23, 8.1, 36.21], [1.25, 2.92, 36.58], [-7.56, 9.04, 34.89], [-6.26, 5.56, 34.91], [-7.53, 6.43, 33.43], [-0.13, 1.31, 33.39], [1.14, 3.0, 33.42], [-6.3, 8.15, 33.42], [-5.13, 7.33, 31.96], [-8.77, 7.29, 31.95], [-0.05, 1.25, 30.43], [-7.49, 6.4, 30.5], [-6.3, 8.14, 30.34], [1.17, 2.98, 30.44], [-7.57, 8.98, 28.81], [-6.29, 5.67, 29.05], [-0.24, 1.19, 27.71], [-6.72, 8.17, 27.16], [-2.48, 2.93, 39.02], [-1.04, 4.5, 39.44], [-0.2, 3.92, 37.69], [-3.78, 3.83, 37.88], [-5.0, 4.68, 36.45], [-2.54, 2.97, 36.39], [-1.28, 4.68, 36.21], [-3.7, 6.35, 36.58], [-2.61, 5.61, 34.89], [-1.31, 2.13, 34.91], [-2.58, 3.0, 33.43], [-5.09, 4.74, 33.39], [-3.82, 6.43, 33.42], [-1.35, 4.72, 33.42], [-0.11, 3.87, 31.92], [-3.8, 3.85, 31.96], [-5.01, 4.7, 30.48], [-2.5, 2.96, 30.5], [-1.25, 4.67, 30.35], [-3.81, 6.44, 30.61], [-2.67, 5.64, 29.19], [-1.36, 2.1, 29.0], [-5.04, 4.87, 27.81], [-3.61, 6.36, 27.56]], "largest_force_eV_per_A": 0.049}, "notes_on_the_results": {"warnings": ["The slab of SiO₂ carries a field, by which its levels are put 0.23 eV higher at the interface than in its middle. The values are less sure for that.", "Alone, the slab of SiO₂ has states deep in its gap, as a face that isn't fully reconstructed does. Its bare levels, the dipole and the work may therefore be far from a real surface's, and so may the line-up where the crystals hardly bond.", "The joined cell has rearranged, moving an atom of O in NbO by 2.7 Å, and another search could end elsewhere.", "The crystals have begun to react or mix, and the values include that. These atoms have lost at least half of their shortest bonds to their own crystal, and are bonded to the other: 1 O of NbO (from Nb to Si).", "Alone, the slab of SiO₂ has rearranged, moving an atom of O by 2.5 Å. Its bare levels are that slab's, and the work is measured against it.", "The comparison with measurements ranked the pairs of endings by their works of separation less the learned potential's costs of cutting their faces, and wasn't repeated with this ranking."], "why_null": "Values of bare_ionisation_energy_eV, bare_electron_affinity_eV, work_of_separation_J_per_m2, interface_dipole_eV and other_endings that aren't known to be sound are left out."}, "run_times": ["structure search with the learned potential PET-MAD and D3 (240 atoms): 1,305 s on 16 vCPUs (AMD EPYC).", "r²SCAN+rVV10 potentials and edges of a bulk crystal in our DFT code (12 atoms): 4 s on 16 vCPUs (AMD EPYC).", "HSE06 band edges of a bulk crystal in our DFT code (12 atoms): 8 s on 16 vCPUs (AMD EPYC).", "r²SCAN+rVV10 relaxation of a slab in our DFT code, 5 runs (96 to 240 atoms): 132 to 2,242 s each on 16 vCPUs (Intel Xeon).", "r²SCAN+rVV10 single point of a slab in our DFT code, 2 runs (240 atoms): 347 to 464 s each on 60 vCPUs (Intel Xeon).", "r²SCAN+rVV10 single point of a slab in our DFT code, 3 runs (96 to 144 atoms): 144 to 390 s each on 16 vCPUs (Intel Xeon).", "r²SCAN+rVV10 single points of two or three slabs that differ in their far faces, for the ranking, in our DFT code (48 atoms): 52 s on 16 vCPUs (Intel Xeon).", "HSE06 band edges of SiO₂, at listed points and over the zone, in our DFT code (12 atoms): 13 s on 16 vCPUs (AMD EPYC)."]}